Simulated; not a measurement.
{"formula": "SrAu2S4", "space_group": "I4_1/a", "property": "lattice thermal conductivity", "of": {"temperature_K": 600}, "method": {"name": "the phonons' Boltzmann equation with three-phonon, four-phonon and isotope scattering, and wave-like tunnelling between branches, on forces from r²SCAN", "program": "The DFT code, phono3py 4.13 and FourPhonon 1.3, with our own scripts for the force constants", "known_error": "In our test of r²SCAN near 300 K on 44 crystals that are bonded in three dimensions, it lay typically 13% above single crystals' measured values and 50% above polycrystals', and one in ten was off by a factor of 2."}, "notes": ["The crystal is taken as perfectly ordered, and any mixing of its elements on one kind of site, as in a solid solution, would usually lower the conductivity, and greatly if their masses differ widely.", "The conductivity is a mean over directions, for the perfect lattice as it is at 0 K, whether or not that survives to this temperature.", "The force constants were fitted to the forces in 100 randomly displaced supercells, with Born charges found by perturbation theory with r²SCAN.", "The strongest bonds set the cubic forces' share, which says little of a loosely held atom.", "The carriers' medians are weighted by the heat that each mode carries, and that of the free path needn't be the product of the other two. These medians follow whichever modes still carry the heat, so more scattering can raise them.", "Branches are counted from the lowest at each wavevector.", "The phonons' mesh has 490 wavevectors, and a listed mode's share of the heat is that of all its equivalent wavevectors together. The modes nearest Γ also stand for the longer waves that the mesh misses, so their shares, and those of the lowest frequencies, depend on the mesh.", "Tunnelling between branches is in the conductivity, and is left out of the shares of the heat and of the medians.", "Wavevectors q are in the reciprocal axes of the conventional cell.", "The values leave out spin–orbit coupling."], "structure": {"origin_choice": 2, "cell": {"a": 7.261, "c": 12.067}, "sites": [["Sr", "4a", 0, 0.25, 0.125], ["Au", "8d", 0, 0, 0.5], ["S", "16f", 0.1467, 0.0317, 0.3251]], "relaxed_in": "r²SCAN", "starting_structure": "a guess, made by putting other elements into another crystal's structure, and relaxing or resizing it with learned potentials"}, "values": {"conductivity_W_per_m_K": 3.9, "conductivity_by_axis_W_per_m_K": {"a": 3.6, "b": 3.6, "c": 4.5}, "isotopically_pure_conductivity_W_per_m_K": 3.9, "conductivity_in_100_nm_grains_W_per_m_K": 2.4, "conductivity_by_axis_within_one_100_nm_grain_W_per_m_K": {"a": 2.2, "b": 2.2, "c": 2.8}, "frequency_below_which_heat_is_carried_in_100_nm_grains_cm-1": {"50%": 41, "90%": 92}, "percent_of_heat_by_the_lowest_three_branches_in_100_nm_grains": 73, "lattice_thermal_diffusivity_mm2_per_s": 2.2, "isochoric_heat_capacity_MJ_per_m3_K": 1.78, "heat_carriers": {"median_free_path_nm": 54, "median_speed_km_per_s": 2.0, "median_lifetime_ps": 24, "percent_of_heat_capacity_that_carries_half_the_heat": 0.91}, "frequency_below_which_heat_is_carried_cm-1": {"50%": 34, "90%": 69}, "percent_of_heat_by_frequency_cm-1": {"0 to 20": 23, "20 to 40": 38, "40 to 60": 25, "60 to 80": 7, "80 to 100": 2, "100 to 120": 2, "over 120": 3}, "percent_of_heat_by_branch": {"1": 35, "2": 25, "3": 23, "4": 4, "5": 3, "6": 2, "7 to 42": 9}, "modes_that_carry_the_most_heat": [{"branch": 3, "at": "q = (1/7, 0, 1/5)", "equivalent_wavevectors": 8, "frequency_cm-1": 34, "speed_km_per_s": 4.2, "lifetime_ps": 26, "percent_of_heat": 4.1}, {"branch": 2, "at": "q = (1/7, 0, 0)", "equivalent_wavevectors": 4, "frequency_cm-1": 13, "speed_km_per_s": 2.0, "lifetime_ps": 170, "percent_of_heat": 3.6}, {"branch": 3, "at": "q = (1/7, 0, 0)", "equivalent_wavevectors": 4, "frequency_cm-1": 22, "speed_km_per_s": 3.4, "lifetime_ps": 55, "percent_of_heat": 3.5}, {"branch": 1, "at": "q = (1/7, 0, 0)", "equivalent_wavevectors": 4, "frequency_cm-1": 10, "speed_km_per_s": 2.8, "lifetime_ps": 79, "percent_of_heat": 3.3}, {"branch": 1, "at": "q = (1/7, 0, 1/5)", "equivalent_wavevectors": 8, "frequency_cm-1": 15, "speed_km_per_s": 2.1, "lifetime_ps": 78, "percent_of_heat": 3.1}, {"branch": 1, "at": "q = (1/7, 1/7, 1/5)", "equivalent_wavevectors": 8, "frequency_cm-1": 17, "speed_km_per_s": 2.1, "lifetime_ps": 77, "percent_of_heat": 2.6}, {"branch": 2, "at": "q = (1/7, 0, 1/5)", "equivalent_wavevectors": 8, "frequency_cm-1": 19, "speed_km_per_s": 2.2, "lifetime_ps": 59, "percent_of_heat": 2.6}, {"branch": 1, "at": "q = (1/7, 1/7, 0)", "equivalent_wavevectors": 4, "frequency_cm-1": 14, "speed_km_per_s": 2.6, "lifetime_ps": 76, "percent_of_heat": 2.5}], "heat_capacity_weighted_anharmonic_linewidth_percent_of_frequency": 2.1, "cubic_forces_at_classical_thermal_displacements_percent_of_harmonic": 24, "four_phonon_percent_of_heat_carrying_phonons_scattering": 14, "tunnelling_percent_of_conductivity": 4}, "ground_state": {"method": "r²SCAN", "program": "dft", "energy_above_hull_meV_per_atom": 0, "magnetic_order": "none"}, "notes_on_the_results": {"notes": ["The conductivity would be 16% higher without four-phonon scattering, and unchanged in the relaxation-time approximation.", "Our own correction for the longest sound waves, which phono3py's mesh samples poorly, gives 13% of the conductivity.", "The grains' walls are taken to scatter every phonon. The conductivity in grains includes 0.17 W/(m K) of tunnelling, which was calculated again with the walls' scattering added to the modes' widths. The values by axis within one grain include tunnelling.", "Tunnelling isn't calculated again for the mean values without four-phonon scattering and with one isotope of each element, but is held at 0.17 W/(m K).", "By the fitted force constants, the lowest optical mode at Γ is 66 cm⁻¹, moving the atoms mostly perpendicular to c, with 90% of its kinetic energy on Au; and the lowest mode of the waves that double the cell, at q = (1/2, 0, 1/2), is 43 cm⁻¹, moving the atoms mostly perpendicular to c, with 45% of its kinetic energy on Au, 28% on Sr and 27% on S. A mode can be low because its atoms are heavy, so these shares needn't show which atom is held most loosely.", "A separate calculation of its harmonic spectrum, by frozen waves, found no imaginary mode at its own wavevectors.", "The remaining notes are on the crystal's structure and ground state.", "At its size, the gap in r²SCAN is typically 20 to 40% too narrow, by our tests, and can be under half the real one."]}, "run_times": {"this_property": ["Drawing of randomly displaced supercells: 2 s on 4 vCPUs (AMD EPYC).", "r²SCAN single point, 96 runs: from 8 s (56 atoms, 4 k-points) to 31 s (70 atoms, 12 k-points) on 16 vCPUs, summing to 25 min.", "r²SCAN single point, 8 runs (42 atoms): from 17 s (4 k-points) to 22 s (6 k-points) on 4 vCPUs (AMD EPYC), summing to 2.7 min.", "r²SCAN DFPT permittivity and Born charges with their ground state (14 atoms, 75 k-points, further k-points of its own for the field's response): 24 s on 16 vCPUs (AMD EPYC).", "phono3py and FourPhonon, phonon Boltzmann transport with three-phonon scattering and randomly sampled four-phonon processes, after a fit of force constants to given forces (14 atoms, 490 three-phonon q-points): 3.6 min on 16 vCPUs (AMD EPYC).", "Together these used 7.9 vCPU-hours."]}}